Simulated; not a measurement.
{"material": "P4₂/mnm TaO₂(110) on Pmc2₁ InGaN₂(110) [wurtzite (10-10)]", "family": "metals on semiconductors and insulators", "design": {"substrate": "InGaN2", "film": "TaO2", "fit": 1}, "method": "One abrupt interface between two stoichiometric slabs in vacuum, at 0 K, with the film strained to the substrate. Indices are on the axes of each space group's standard setting. Each crystal was relaxed beforehand in r²SCAN+rVV10 in VASP. The learned potential PET-MAD ranked its faces and endings, and with D3 chose the arrangement, and but for magnetic metals and some other magnets set the film's thinning and inner displacements and each slab's far face, which DFT holds as they are. r²SCAN+rVV10 in our DFT code (PAW, 480 eV, dipole correction) relaxed up to 6 Å on each side of the interface, and the same atoms of each slab alone, for up to three pairs of endings. The values are those of the pair with the highest work of separation less the cost of its two cuts, which is the potential's less what the bare slabs gain in DFT. Band edges are those of the unstrained bulk crystals in HSE06, plus any spin–orbit shift from r²SCAN in VASP, lined up by the atoms' potentials in each slab's middle, and followed to the interface along any field there.", "check_against_measurements": {"summary": "The barriers were compared with published measurements on 249 pairs, whatever face was measured and with a pair's two barriers related by its measured gap, and were 0.45 eV off for electrons and 0.53 for holes (root mean square), with the largest misses on wide gaps. Their differences between two substrates under one metal beat predicting none, though for electrons only narrowly without the gaps of over 5 eV, but those between two metals on one substrate didn't: they were 0.44 eV off against 0.38, though 70% of those measured at 0.2 eV or more had the right sign. The works were compared with those of 62 pairs, mostly from liquid drops on ceramics or glass and then raised by 28% (the median by which the solid metals' calculated surface energies exceed their liquids' measured surface tensions), and were 0.76 J/m² too high on average, most of all on nitrides, SiC and diamond, and their differences were worse than predicting none (1.04 against 0.54 J/m²). The dipole is unchecked. Where two metals' barriers were calculated to differ by 0.65 eV or more, the measured difference was typically a third of that, so a ranking of metals is the calculation's, and may not hold in real contacts. The 25 electron barriers that were calculated at 0.6 eV or less, with 1.5 eV or more for holes, were 0.5 eV too low on average. About a fifth of the library was added after this comparison: most of its magnets, ordered alloys and semimetals, every crystal of over 24 atoms, and those with Pr, Nd or a noble gas. Eleven electron barriers with those metals, seven of them Cr's, were then 0.77 eV off, or 0.43 without Cr on BN, which was 2.2 eV too low. Three more were stopped unfinished.", "properties": {"electron barrier": {"bar": "missed, with an error in a change of substrate of 0.63 eV, against a bar of 0.40 and 1.31 for predicting no change", "least_change_taken_as_resolved": "0.65 eV"}, "hole barrier": {"bar": "missed, with an error in a change of substrate of 0.80 eV, against a bar of 0.40 and 1.71 for predicting no change", "least_change_taken_as_resolved": "0.8 eV"}}, "failed": {"a barrier's change between two metals on one substrate": "an error of 0.44 eV, against a bar of 0.40 and 0.38 for predicting no change", "work of separation": "an error in a change of 1.04 J/m², against a bar of 0.45 and 0.54 for predicting no change"}}, "known_limit": "Against measurements of liquid metals on crystals with a gap, this method's works of separation did worse than predicting no change. They are those of ideal, clean faces, and can be many times the measured ones, above all on diamond, SiC and nitrides.", "warnings": ["InGaN₂ is a small ordered cell, which stands for a crystal whose mixed atoms are usually disordered. Its gap and band edges may differ from a random one's by a few tenths of an eV.", "Nothing tests how far the two crystals would react in time, or whether this interface could be grown. Other faces, endings or oxygen contents can give very different values."], "caution": "Some of these results are doubtful; see the notes after them.", "substrate": {"formula": "InGaN2", "space_group": "Pmc2_1", "lattice_lengths_A": [3.341, 5.848, 5.45], "face": "(110)", "cells_in_the_ending": 1, "outer_planes_before_relaxing": "InGaN₂, InGaN₂ at 1.0 Å, InGaN₂ at 3.0 Å", "on_the_relaxed_bare_face": "each element's outermost atom lies at a depth of 0.0 Å for N, 0.1 Å for In and 0.4 Å for Ga", "hse06_gap_eV": 1.59, "r2scan_rvv10_gap_without_spin_orbit_coupling_eV": 0.82, "spin_orbit_coupling_included": true, "bare_ionisation_energy_eV": 5.95, "bare_electron_affinity_eV": 4.36}, "film": {"formula": "TaO2", "space_group": "P4_2/mnm", "lattice_lengths_A": [4.948, 4.948, 2.853], "face": "(110)", "cells_in_the_ending": 1, "outer_planes_before_relaxing": "O, Ta₂O₂ at 1.5 Å", "on_the_relaxed_bare_face": "each element's outermost atom lies at a depth of 0.0 Å for O and 1.3 Å for Ta", "note": "The lattice lengths are the unstrained crystal's, and the bare levels the strained film's.", "bare_work_function_eV": 4.92}, "fit": "2 cells of TaO₂(110) on 1 of InGaN₂(110), with [001] along [001], in 36.7 Å² and 112 atoms; the film is strained by −3.7% and −4.5% in the plane and +1.3% along its normal", "values": {"electron_barrier_eV": -0.14, "hole_barrier_eV": 1.74, "work_of_separation_J_per_m2": 2.23, "shortest_distance_across_A": 1.92, "interface_dipole_eV": 0.71}, "standard_errors": {"electron_barrier_eV": 0.2, "hole_barrier_eV": 0.2, "interface_dipole_eV": 0.2}, "definitions": {"electron_barrier_eV": "The substrate's conduction edge less the Fermi level.", "hole_barrier_eV": "The Fermi level less the substrate's valence edge.", "work_of_separation_J_per_m2": "The energy to part the interface into two relaxed slabs, with the film still strained.", "shortest_distance_across_A": "The shortest distance between an atom of the substrate and one of the film.", "interface_dipole_eV": "How far joining raises the film's levels against the substrate's, from where a common vacuum level puts them.", "standard_errors": "Rough allowances for tied endings, a field in a slab, charge in r²SCAN's bands or a semimetal's gap on the k-mesh. They aren't statistical, and leave out the method's own error."}, "search": ["the learned potential PET-MAD, with D3's dispersion, relaxed 32 placings, and has a work of separation of 2.07 J/m² for this one", "InGaN₂ ends, before relaxing and in one cell of its face, in InGaN₂, InGaN₂ at 1.0 Å, InGaN₂ at 3.0 Å", "TaO₂ ends, before relaxing and in one cell of its face, in O, Ta₂O₂ at 1.5 Å", "InGaN₂'s indices are on its ordered cell's axes, and its (110) is the (10-10) face of its parent wurtzite"], "other_endings": [], "bonding": "shortest distance across 1.92 Å (Ta–N, the film's atom first); contacts within 1.17 times their covalent radii and 0.7 Å of both atoms' shortest: Ta–N 2.7 per nm² at 1.92 Å, O–Ga 2.7 per nm² at 1.93 Å, Ta–In 2.7 per nm² at 3.13 Å", "structure": {"cell_A": [[5.45, 0.0, 0.0], [0.0, 6.736, 0.0], [0.0, 0.0, 50.4]], "symbols": "N In Ga N N Ga In N N In Ga N N Ga In N N In Ga N N Ga In N N In Ga N N Ga In N N In Ga N N Ga In N N In Ga N N Ga In N N In Ga N N Ga In N N In Ga N N Ga In N O Ta Ta O O O O Ta Ta O O O O Ta Ta O O O O Ta Ta O O O O Ta Ta O O O O Ta Ta O O O O Ta Ta O O O O Ta Ta O O O", "substrate_atoms": 64, "positions_from_the_learned_potential_A": [[4.9, 2.8, 7.12], [2.86, 2.74, 7.21], [2.87, 6.05, 7.44], [4.65, 5.94, 7.1], [1.91, 4.49, 7.92], [5.41, 4.43, 7.95], [5.43, 0.95, 7.95], [2.13, 0.94, 8.1], [4.9, 4.47, 9.93], [2.73, 4.39, 9.99], [2.75, 0.98, 10.04], [4.67, 0.87, 10.01], [1.94, 6.16, 10.85], [5.44, 6.08, 10.91], [5.43, 2.64, 10.92], [2.16, 2.58, 10.98], [4.9, 6.12, 12.81], [2.73, 6.06, 12.84], [2.73, 2.63, 12.88], [4.68, 2.55, 12.93], [1.95, 1.09, 13.76], [0.01, 1.0, 13.81], [0.0, 4.31, 13.85], [2.17, 4.25, 13.88], [4.9, 1.04, 15.71], [2.73, 0.98, 15.74], [2.73, 4.29, 15.78], [4.68, 4.2, 15.83], [1.95, 2.75, 16.66], [0.01, 2.66, 16.71], [0.0, 5.96, 16.75], [2.17, 5.91, 16.78], [4.9, 2.7, 18.61], [2.73, 2.64, 18.64], [2.73, 5.95, 18.68], [4.68, 5.86, 18.73], [1.95, 4.4, 19.56], [0.01, 4.32, 19.61], [0.0, 0.88, 19.65], [2.17, 0.83, 19.68], [4.9, 4.36, 21.51], [2.73, 4.3, 21.54], [2.73, 0.87, 21.58], [4.68, 0.78, 21.63], [1.95, 6.06, 22.46], [0.01, 5.97, 22.51], [0.0, 2.54, 22.55], [2.17, 2.49, 22.58], [4.89, 6.01, 24.38], [2.72, 5.98, 24.45], [2.72, 2.53, 24.48], [4.67, 2.45, 24.54], [1.95, 0.99, 25.41], [0.0, 0.87, 25.36], [0.0, 4.23, 25.43], [2.17, 4.16, 25.47], [4.86, 0.85, 27.23], [2.7, 0.97, 27.44], [2.71, 4.14, 27.35], [4.65, 4.13, 27.43], [1.89, 2.73, 28.28], [0.05, 2.51, 27.99], [5.27, 5.89, 28.52], [2.22, 5.76, 28.47], [5.39, 5.19, 43.3], [5.39, 1.63, 41.7], [1.3, 4.81, 42.02], [1.3, 2.83, 42.59], [1.3, 0.17, 41.8], [5.38, 4.84, 40.48], [5.38, 2.02, 39.89], [5.38, 5.18, 38.4], [1.29, 1.78, 38.31], [1.29, 6.63, 38.77], [1.3, 3.71, 38.24], [5.38, 1.65, 36.82], [5.38, 5.32, 36.36], [5.41, 1.88, 34.72], [1.32, 5.18, 34.84], [1.3, 3.27, 35.2], [1.27, 0.38, 34.63], [5.37, 4.89, 33.34], [0.04, 2.2, 32.73], [5.32, 5.42, 31.49], [1.41, 2.2, 31.1], [1.24, 0.03, 31.43], [1.38, 4.19, 30.93], [5.31, 1.94, 29.84], [2.66, 5.19, 43.3], [2.66, 1.63, 41.7], [4.03, 4.81, 42.02], [4.02, 2.83, 42.59], [4.02, 0.17, 41.8], [2.66, 4.84, 40.48], [2.65, 2.02, 39.89], [2.66, 5.18, 38.4], [4.02, 1.78, 38.31], [4.02, 6.63, 38.77], [4.02, 3.71, 38.24], [2.65, 1.65, 36.82], [2.65, 5.32, 36.36], [2.65, 1.85, 34.75], [3.99, 5.2, 34.84], [4.03, 3.27, 35.13], [4.06, 0.4, 34.65], [2.65, 5.01, 33.43], [2.61, 2.17, 32.8], [2.7, 5.76, 30.35], [4.03, 2.08, 31.3], [4.02, 0.04, 31.8], [3.89, 4.08, 30.97], [2.81, 1.11, 30.07]], "relaxed_positions_A": [[4.9, 2.8, 7.12], [2.86, 2.74, 7.21], [2.87, 6.05, 7.44], [4.65, 5.94, 7.1], [1.91, 4.49, 7.92], [5.41, 4.43, 7.95], [5.43, 0.95, 7.95], [2.13, 0.94, 8.1], [4.9, 4.47, 9.93], [2.73, 4.39, 9.99], [2.75, 0.98, 10.04], [4.67, 0.87, 10.01], [1.94, 6.16, 10.85], [5.44, 6.08, 10.91], [5.43, 2.64, 10.92], [2.16, 2.58, 10.98], [4.9, 6.12, 12.81], [2.73, 6.06, 12.84], [2.73, 2.63, 12.88], [4.68, 2.55, 12.93], [1.95, 1.09, 13.76], [0.01, 1.0, 13.81], [0.0, 4.31, 13.85], [2.17, 4.25, 13.88], [4.9, 1.04, 15.71], [2.73, 0.98, 15.74], [2.73, 4.29, 15.78], [4.68, 4.2, 15.83], [1.95, 2.75, 16.66], [0.01, 2.66, 16.71], [0.0, 5.96, 16.75], [2.17, 5.91, 16.78], [4.9, 2.7, 18.61], [2.73, 2.64, 18.64], [2.73, 5.95, 18.68], [4.68, 5.86, 18.73], [1.95, 4.4, 19.56], [0.01, 4.32, 19.61], [0.0, 0.88, 19.65], [2.17, 0.83, 19.68], [4.9, 4.36, 21.51], [2.73, 4.3, 21.54], [2.73, 0.87, 21.58], [4.68, 0.78, 21.63], [1.95, 6.06, 22.46], [0.01, 5.97, 22.51], [0.0, 2.54, 22.55], [2.17, 2.49, 22.58], [4.9, 6.01, 24.38], [2.73, 5.98, 24.44], [2.73, 2.52, 24.49], [4.68, 2.44, 24.54], [1.95, 0.98, 25.4], [0.01, 0.87, 25.38], [0.01, 4.23, 25.44], [2.18, 4.17, 25.45], [4.87, 0.84, 27.25], [2.71, 0.95, 27.44], [2.72, 4.11, 27.34], [4.66, 4.12, 27.43], [1.91, 2.7, 28.23], [0.06, 2.51, 28.03], [5.24, 5.88, 28.57], [2.2, 5.73, 28.49], [5.35, 5.21, 43.41], [5.35, 1.65, 41.81], [1.26, 4.83, 42.13], [1.26, 2.85, 42.7], [1.26, 0.19, 41.91], [5.34, 4.86, 40.59], [5.34, 2.03, 40.0], [5.34, 5.2, 38.51], [1.25, 1.8, 38.42], [1.26, 6.64, 38.88], [1.26, 3.73, 38.34], [5.34, 1.67, 36.93], [5.34, 5.34, 36.47], [5.36, 1.88, 34.83], [1.31, 5.2, 34.95], [1.26, 3.29, 35.23], [1.18, 0.37, 34.67], [5.34, 4.9, 33.47], [-0.05, 2.21, 32.79], [5.29, 5.33, 31.65], [1.35, 2.11, 31.21], [1.19, -0.03, 31.46], [1.31, 4.18, 30.94], [5.26, 2.08, 29.9], [2.62, 5.21, 43.41], [2.62, 1.65, 41.81], [3.99, 4.83, 42.13], [3.98, 2.85, 42.7], [3.99, 0.19, 41.91], [2.62, 4.86, 40.59], [2.61, 2.03, 40.0], [2.62, 5.2, 38.51], [3.98, 1.8, 38.42], [3.98, 6.64, 38.88], [3.98, 3.73, 38.34], [2.62, 1.67, 36.93], [2.62, 5.34, 36.47], [2.59, 1.83, 34.89], [3.93, 5.22, 34.96], [3.97, 3.28, 35.13], [4.03, 0.4, 34.67], [2.61, 5.06, 33.48], [2.57, 2.1, 32.87], [2.65, 5.72, 30.35], [3.93, 2.04, 31.34], [4.02, -0.0, 31.77], [3.85, 4.13, 31.01], [2.73, 1.07, 30.12]], "largest_force_eV_per_A": 0.039}, "notes_on_the_results": {"warnings": ["The Fermi level has reached r²SCAN's own conduction band, whose carriers hold it back, so the barriers are less sure. The edges are read just behind the relaxed atoms.", "A negative barrier's size isn't reliable, since the edges were corrected after the charge had settled, and the k-mesh misses the band's extremum. It means that there is little or no barrier, and that the other is about the gap."]}, "run_times": ["structure search with the learned potential PET-MAD and D3 (112 atoms): 246 s on 16 vCPUs (AMD EPYC).", "r²SCAN+rVV10 potentials and edges of a bulk crystal in our DFT code (8 atoms): 4 s on 16 vCPUs (AMD EPYC).", "HSE06 band edges of a bulk crystal in our DFT code (8 atoms): 22 s on 16 vCPUs (AMD EPYC).", "r²SCAN+rVV10 relaxation of a slab in our DFT code, 4 runs (48 to 112 atoms): 68 to 589 s each on 16 vCPUs (AMD EPYC).", "r²SCAN+rVV10 single point of a slab in our DFT code, 3 runs (48 to 112 atoms): 55 to 395 s each on 16 vCPUs (AMD EPYC)."]}